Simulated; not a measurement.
{"subject": "a clean grain boundary", "material": "Si (diamond)", "boundary": "Σ3 (441)/(225)[1-10] asymmetric tilt boundary", "method": "Plane-wave PAW DFT in our DFT code, at 0 K, without vibrations or spin–orbit coupling. The cell is a periodic bicrystal of 300 atoms, with two equivalent boundaries about 18 Å apart. r²SCAN relaxed its atoms (to 0.01 eV/Å, from a shaken start in place of the program's test for saddles) and its third vector, with the other two held at r²SCAN's bulk lattice. The boundary's energy is the bicrystal's excess over the perfect crystal, on the same k-points in the plane. The work of separation is the energy to part one boundary into two faces in the same repeat, so it has no plastic work and no larger reconstruction. The faces are as the cut leaves them, and may keep part of the boundary. r²SCAN relaxed the faces on a coarser mesh, and their energy is on the bicrystal's. The values in HSE06 and PBEsol are single points on r²SCAN's structures, scaled evenly to each method's own bulk volume. The bicrystal's mesh has 3 k-points, a Gaussian smearing of 0.01 eV is extrapolated to none, and the smooth cutoff's middle is 450 eV in r²SCAN, 300 eV in HSE06 and 450 eV in PBEsol. The search for lower electronic states was on for these energies.", "search": "Potentials only proposed the structures. 2,759 trials, many with annealing, varied the grains' slide and the boundary's number of atoms, in one coincidence cell alone. Most ran on Tersoff's and Kumagai's potentials for silicon, scaled to this lattice, and the learned potential PET-MAD ranked the best. The first two searches, which were independent, ended on the same energy. This form came instead from the lowest of those, by doubling its repeat and pairing its threefold atoms. r²SCAN relaxed 2 candidates, and this is the lowest that ended soundly, or the simplest within 0.003 J/m² plus 0.7% of it. The cut is the weakest that the potential found among 140 flat and wavy ones, with the two weakest compared in r²SCAN.", "lab_check": "Our energies of semiconductors' boundaries have no lab check, as we found no usable measurement in Si or Ge.", "our_tests": "These are of samples from all our crystals. Of 62 boundaries searched again, about three times as long and from other seeds, 4 fell by 3 to 5% in energy and no other by over 1%. In 30, grains 1.7 times as thick changed the energy by 1.3% on average (at most 6.5%), and the excess volume by 0.03 Å (10% of its mean). Relaxing 13 again, with no symmetry and the program's own tolerances and test for saddles, left 12 within 0.5%, while one grain of the other transformed. On six, VASP's r²SCAN was within 3% of our DFT code's in the work of separation, and in the energy within 4%, or 0.003 J/m² for a twin of 0.02.", "doubts": ["Its work of separation is an upper bound, as a larger repeat or a further search may find a weaker cut.", "Some of these results are doubtful; see the notes after them."], "geometry": {"disorientation_deg": 60, "lower_grain's_directions": {"x": "[1-10]", "y": "[11-8]"}, "r²SCAN_lattice_constants_A": [5.444, 5.444, 5.444], "in_series": ["the misorientation of the (111) twin, on other planes through [1-10], at 25.2° (the plane's inclination to (111))"]}, "boundary_energy_J_m2": {"r²SCAN": 0.344, "HSE06": 0.351, "PBEsol": 0.268}, "work_of_separation_J_m2": {"r²SCAN": 2.84, "HSE06": 2.83, "PBEsol": 2.64}, "agreement": "The methods agree on the sign of the boundary's energy, and span 24% of r²SCAN's value. The methods agree on the sign of the work of separation, and span 7% of r²SCAN's value.", "r²SCAN_plain_faces": {"about": "r²SCAN relaxed the perfect crystal's slab, 14 Å thick or more and in its smallest repeat, at the flat cut on this plane that the potential found weakest. Where the grains' planes differ, it's the mean of their two slabs. The work to those faces is the work of that cleaving less the boundary's energy.", "work_of_cleaving_the_perfect_crystal_J_m2": 3.45, "work_of_separation_to_those_faces_J_m2": 3.1}, "r²SCAN_form": {"about": "A bond joins atoms within 2.95 Å. An atom is disturbed if its nearest shells, of twelve or more atoms, lie, as a root mean square, over a tenth of the shortest bond from their places in either grain. A hole's radius is the distance from its middle to the nearest nucleus. Counts are for one boundary.", "excess_volume_A3_per_A2": 0.03, "repeat_in_coincidence_cells": 2, "repeat's_area_A2": 170.3, "the_boundary's_plane_is": "no mirror or glide plane", "disturbed_atoms_per_nm2": 28.2, "net_bonds_missing_per_nm2": -1.8, "bonds_cut_in_separation_per_nm2": 10.6, "shortest_distances_A": {"bicrystal": {"Si–Si": 2.3}, "bulk": {"Si–Si": 2.36}}, "roomiest_hole's_radius_A": {"bicrystal": 2.94, "bulk": 2.36}}, "r²SCAN_sites": {"about": "The 12 most disturbed of the boundary's unlike sites, and then the bulk's.", "columns": ["element", "height_over_the_boundary_A", "in_each_repeat", "bonds", "shortest_bond_A", "mean_bond_A", "voronoi_volume_A3"], "rows": [["Si", 2.4, 2, 4, 2.38, 2.41, 22.3], ["Si", 0.98, 1, 4, 2.38, 2.38, 21.3], ["Si", 0.89, 1, 4, 2.35, 2.36, 20.1], ["Si", -2.55, 1, 4, 2.3, 2.33, 20.0], ["Si", -2.55, 1, 4, 2.31, 2.33, 20.0], ["Si", -4.76, 1, 4, 2.35, 2.36, 20.4], ["Si", -4.75, 1, 4, 2.35, 2.36, 20.5], ["Si", -1.13, 2, 4, 2.33, 2.35, 20.1], ["Si", -0.48, 2, 4, 2.35, 2.37, 20.6], ["Si", 3.06, 1, 4, 2.35, 2.36, 20.3], ["Si", 3.09, 1, 4, 2.36, 2.36, 20.5], ["Si", -3.32, 2, 4, 2.35, 2.36, 20.5], ["Si", "bulk", null, 4, 2.36, 2.36, 20.2]]}, "band_edges_eV": "None are given. The boundary has a row of atoms with five bonds, whose band may cross the Fermi level between the sampled k-points.", "r²SCAN_other_forms": [{"repeat_in_coincidence_cells": 1, "boundary_energy_J_m2": 0.46, "excess_volume_A3_per_A2": 0.05}], "r²SCAN_structure": {"about": "The relaxed bicrystal, in Cartesian Å. One boundary lies at z = 17.80, and the other at about 0.", "cell": [[7.699, 0.0, 0.0], [0.0, 22.115, 0.0], [1.925, 1.736, 35.607]], "atoms": ["Si 3.87 8.79 0.43", "Si 7.68 8.79 0.43", "Si 5.77 7.40 0.64", "Si 5.77 0.04 0.69", "Si 1.93 7.50 0.70", "Si 1.92 0.04 0.71", "Si 7.70 15.77 1.08", "Si 3.85 15.77 1.08", "Si 7.70 18.09 1.29", "Si 3.85 18.09 1.29", "Si 7.71 3.48 1.41", "Si 3.84 3.48 1.41", "Si 5.77 2.18 1.72", "Si 1.92 2.17 1.74", "Si 1.93 11.80 1.84", "Si 5.77 11.83 1.85", "Si 7.69 10.48 2.09", "Si 3.86 10.48 2.09", "Si 5.77 18.65 2.49", "Si 1.92 18.64 2.50", "Si 5.77 20.94 2.70", "Si 1.92 20.94 2.71", "Si 5.77 6.49 2.82", "Si 1.93 6.51 2.84", "Si 7.70 5.17 3.07", "Si 3.85 5.17 3.07", "Si 7.70 14.83 3.26", "Si 3.85 14.83 3.27", "Si 1.92 13.49 3.50", "Si 5.77 13.50 3.51", "Si 5.77 1.39 3.93", "Si 1.92 1.38 3.95", "Si 7.70 21.91 3.98", "Si 3.85 21.91 3.98", "Si 7.70 9.51 4.24", "Si 3.85 9.51 4.24", "Si 5.77 8.18 4.48", "Si 1.93 8.18 4.50", "Si 5.77 17.83 4.70", "Si 1.92 17.83 4.70", "Si 7.70 16.50 4.94", "Si 3.85 16.50 4.95", "Si 7.70 4.28 5.26", "Si 3.85 4.28 5.26", "Si 5.77 3.00 5.59", "Si 1.92 3.00 5.59", "Si 1.92 12.53 5.65", "Si 5.77 12.53 5.65", "Si 7.70 11.20 5.90", "Si 3.85 11.20 5.90", "Si 7.70 20.94 6.12", "Si 3.85 20.94 6.12", "Si 5.77 19.58 6.30", "Si 1.92 19.58 6.31", "Si 5.77 7.24 6.65", "Si 1.92 7.24 6.66", "Si 7.70 5.92 6.92", "Si 3.85 5.92 6.92", "Si 7.70 15.53 7.08", "Si 3.85 15.53 7.08", "Si 1.92 14.20 7.32", "Si 5.77 14.20 7.32", "Si 5.77 1.86 7.64", "Si 1.92 1.86 7.64", "Si 7.70 0.50 7.80", "Si 3.85 0.50 7.80", "Si 7.70 10.23 8.04", "Si 3.85 10.23 8.04", "Si 5.77 8.91 8.29", "Si 1.92 8.91 8.30", "Si 5.77 18.58 8.44", "Si 1.92 18.58 8.44", "Si 7.70 17.24 8.71", "Si 3.85 17.24 8.71", "Si 3.85 4.88 9.04", "Si 7.70 4.88 9.04", "Si 5.77 3.53 9.31", "Si 1.92 3.54 9.31", "Si 5.77 13.20 9.45", "Si 1.92 13.20 9.45", "Si 3.85 11.89 9.70", "Si 7.70 11.89 9.70", "Si 3.85 21.61 9.94", "Si 7.70 21.61 9.94", "Si 5.77 20.25 10.10", "Si 1.92 20.25 10.11", "Si 1.92 7.92 10.43", "Si 5.77 7.92 10.43", "Si 3.85 6.59 10.66", "Si 7.70 6.59 10.67", "Si 3.85 16.19 10.83", "Si 7.70 16.19 10.83", "Si 5.77 14.87 11.09", "Si 1.92 14.88 11.10", "Si 5.77 2.54 11.44", "Si 1.92 2.54 11.44", "Si 3.85 1.18 11.63", "Si 7.70 1.18 11.63", "Si 3.85 10.92 11.85", "Si 7.70 10.92 11.85", "Si 1.92 9.59 12.09", "Si 5.77 9.59 12.10", "Si 5.77 19.12 12.16", "Si 1.92 19.12 12.16", "Si 3.85 17.83 12.49", "Si 7.70 17.83 12.49", "Si 3.85 5.62 12.80", "Si 7.70 5.62 12.80", "Si 5.77 4.29 13.04", "Si 1.92 4.29 13.05", "Si 5.77 13.93 13.25", "Si 1.92 13.94 13.26", "Si 3.85 12.60 13.50", "Si 7.70 12.60 13.50", "Si 3.85 22.32 13.77", "Si 7.70 22.32 13.77", "Si 5.77 20.74 13.80", "Si 1.92 20.73 13.81", "Si 1.92 8.61 14.24", "Si 5.77 8.63 14.24", "Si 3.85 7.28 14.48", "Si 7.70 7.28 14.48", "Si 3.85 16.95 14.68", "Si 7.70 16.95 14.68", "Si 5.77 15.61 14.91", "Si 1.92 15.62 14.93", "Si 5.77 1.18 15.03", "Si 1.92 1.17 15.05", "Si 5.77 3.47 15.25", "Si 1.92 3.47 15.26", "Si 3.84 11.64 15.65", "Si 7.71 11.64 15.65", "Si 1.93 10.29 15.89", "Si 5.77 10.31 15.90", "Si 5.77 19.95 16.01", "Si 1.92 19.93 16.03", "Si 3.86 18.64 16.34", "Si 7.69 18.64 16.34", "Si 3.85 4.02 16.46", "Si 7.70 4.02 16.46", "Si 3.85 6.35 16.66", "Si 7.70 6.35 16.67", "Si 5.77 22.08 17.04", "Si 5.77 14.62 17.05", "Si 1.92 22.07 17.06", "Si 1.92 14.71 17.10", "Si 7.72 13.32 17.32", "Si 3.83 13.32 17.32", "Si 5.77 6.99 17.85", "Si 1.93 6.98 17.85", "Si 1.93 9.32 18.06", "Si 5.77 9.33 18.06", "Si 3.86 22.65 18.26", "Si 7.69 22.65 18.26", "Si 3.90 17.72 18.51", "Si 7.65 17.72 18.51", "Si 3.85 2.89 18.53", "Si 7.70 2.90 18.53", "Si 5.77 16.29 18.70", "Si 1.92 16.43 18.78", "Si 7.70 9.97 19.24", "Si 3.85 9.97 19.25", "Si 7.70 12.31 19.47", "Si 3.85 12.31 19.47", "Si 1.93 3.56 19.70", "Si 5.77 3.57 19.71", "Si 5.77 5.92 19.94", "Si 1.93 5.91 19.95", "Si 4.54 19.27 20.21", "Si 7.01 19.27 20.21", "Si 3.90 21.57 20.35", "Si 7.65 21.57 20.36", "Si 5.77 12.96 20.65", "Si 1.92 12.98 20.65", "Si 5.77 15.30 20.86", "Si 1.92 15.33 20.89", "Si 7.70 6.58 21.12", "Si 3.85 6.58 21.14", "Si 7.70 8.93 21.36", "Si 3.85 8.93 21.36", "Si 1.93 22.20 21.52", "Si 5.77 22.34 21.58", "Si 1.93 2.47 21.79", "Si 5.77 2.56 21.84", "Si 3.86 15.96 22.07", "Si 7.68 15.96 22.07", "Si 3.92 18.30 22.29", "Si 7.63 18.31 22.29", "Si 1.92 9.60 22.54", "Si 5.78 9.59 22.54", "Si 1.92 11.95 22.77", "Si 5.78 11.94 22.77", "Si 7.72 3.19 23.00", "Si 3.83 3.20 23.00", "Si 7.71 5.55 23.23", "Si 3.84 5.55 23.26", "Si 1.93 18.97 23.39", "Si 5.77 18.96 23.57", "Si 1.93 21.30 23.70", "Si 5.77 21.31 23.71", "Si 3.85 12.61 23.96", "Si 7.70 12.61 23.96", "Si 3.85 14.95 24.19", "Si 7.69 14.95 24.20", "Si 5.79 6.21 24.42", "Si 1.91 6.23 24.43", "Si 5.78 8.57 24.66", "Si 1.92 8.58 24.67", "Si 7.70 21.98 24.89", "Si 3.85 21.98 24.89", "Si 7.70 2.20 25.14", "Si 3.85 2.21 25.15", "Si 1.93 15.62 25.37", "Si 5.77 15.62 25.39", "Si 1.93 17.97 25.55", "Si 5.77 17.95 25.67", "Si 3.85 9.25 25.84", "Si 7.70 9.24 25.85", "Si 3.85 11.59 26.08", "Si 7.70 11.59 26.09", "Si 5.78 2.87 26.32", "Si 1.92 2.88 26.33", "Si 5.80 5.22 26.56", "Si 1.90 5.22 26.56", "Si 7.72 18.63 26.79", "Si 3.83 18.63 26.80", "Si 7.70 20.97 27.02", "Si 3.84 20.98 27.03", "Si 1.93 12.26 27.27", "Si 5.77 12.26 27.27", "Si 1.93 14.61 27.50", "Si 5.77 14.60 27.51", "Si 3.85 5.90 27.68", "Si 7.70 5.89 27.80", "Si 3.85 8.24 27.97", "Si 7.70 8.23 27.99", "Si 5.78 21.64 28.21", "Si 1.92 21.65 28.22", "Si 5.78 1.87 28.46", "Si 1.92 1.88 28.47", "Si 7.70 15.27 28.69", "Si 3.85 15.29 28.69", "Si 7.71 17.62 28.92", "Si 3.84 17.64 28.93", "Si 1.93 8.90 29.16", "Si 5.77 8.90 29.16", "Si 1.93 11.25 29.39", "Si 5.77 11.24 29.40", "Si 3.85 2.54 29.64", "Si 7.70 2.55 29.66", "Si 3.85 4.89 29.79", "Si 7.70 4.88 29.96", "Si 5.79 18.30 30.10", "Si 1.91 18.30 30.12", "Si 5.79 20.66 30.35", "Si 1.91 20.66 30.36", "Si 3.85 11.91 30.58", "Si 7.70 11.90 30.58", "Si 3.85 14.26 30.81", "Si 7.70 14.25 30.81", "Si 1.99 5.55 31.06", "Si 5.71 5.55 31.07", "Si 1.94 7.89 31.28", "Si 5.76 7.89 31.29", "Si 3.85 21.29 31.52", "Si 7.70 21.38 31.56", "Si 3.85 23.63 31.78", "Si 7.70 1.65 31.84", "Si 5.78 14.92 31.99", "Si 1.92 14.92 32.00", "Si 5.78 17.27 32.22", "Si 1.92 17.27 32.24", "Si 7.70 8.52 32.46", "Si 3.85 8.55 32.49", "Si 7.70 10.87 32.70", "Si 3.85 10.89 32.71", "Si 1.98 2.28 33.00", "Si 5.72 2.28 33.00", "Si 2.61 4.58 33.15", "Si 5.09 4.58 33.15", "Si 7.70 17.94 33.41", "Si 3.85 17.93 33.41", "Si 3.85 20.28 33.65", "Si 7.70 20.29 33.65", "Si 5.78 11.54 33.88", "Si 1.92 11.54 33.89", "Si 5.78 13.88 34.11", "Si 1.92 13.88 34.11", "Si 7.70 7.42 34.57", "Si 3.85 7.56 34.66", "Si 1.93 20.96 34.83", "Si 5.77 20.96 34.83", "Si 1.98 6.13 34.84", "Si 5.72 6.13 34.85", "Si 1.93 23.31 35.09", "Si 5.77 23.31 35.09", "Si 3.85 14.53 35.29", "Si 7.70 14.54 35.29", "Si 7.70 16.87 35.51", "Si 3.85 16.86 35.51"]}, "notes_on_the_results": {"doubts": ["Few or none of the search's random starts led straight to this form, so a lower one may well exist.", "On the final mesh the cleaved cell has a force of 0.3 eV/Å left."]}, "run_times": ["search for the boundary's low forms, on Tersoff's potential for silicon (in LAMMPS) and the learned potential PET-MAD: 1,519 s on 16 vCPUs (AMD EPYC).", "search for the boundary's low forms, on Kumagai's potential for silicon (in LAMMPS) and the learned potential PET-MAD: 1,290 s on 16 vCPUs (AMD EPYC).", "r²SCAN relaxation of the bulk, in our DFT code (2 atoms): 4 s on 16 vCPUs (AMD EPYC).", "r²SCAN relaxation of one form of the boundary, with single points of it and of the perfect crystal, in our DFT code (150 atoms): 265 s on 16 vCPUs (AMD EPYC).", "r²SCAN relaxation of one form of the boundary, with single points of it and of the perfect crystal, in our DFT code (300 atoms): 24 s on one H100.", "r²SCAN single points of the bicrystal and the perfect crystal, in our DFT code, 2 runs (150 to 300 atoms): 19 to 26 s each on one H100.", "search for the weakest cut, on the learned potential PET-MAD (300 atoms): 278 s on 16 vCPUs (AMD EPYC).", "r²SCAN relaxation and single point of the cleaved cell, in our DFT code, 2 runs (300 atoms): 39 to 41 s each on one H100.", "search for the weakest cut, by annealing on broken bonds and then on the learned potential PET-MAD (300 atoms): 747 s on 16 vCPUs (AMD EPYC).", "HSE06 relaxation of the bulk, in our DFT code (2 atoms): 17 s on 16 vCPUs (AMD EPYC).", "HSE06 single points of the bicrystal and the perfect crystal, in our DFT code (300 atoms): 82 s on one H100.", "HSE06 single point of the cleaved cell, in our DFT code (300 atoms): 61 s on one H100.", "PBEsol relaxation of the bulk, in our DFT code (2 atoms): 4 s on 16 vCPUs (AMD EPYC).", "PBEsol single points of the bicrystal and the perfect crystal, in our DFT code (300 atoms): 16 s on one H100.", "PBEsol single point of the cleaved cell, in our DFT code (300 atoms): 16 s on one H100.", "search for the perfect crystal's weakest flat cut, on the learned potential PET-MAD (60 atoms): 95 s on 8 vCPUs (AMD EPYC).", "r²SCAN relaxation and single point of the cleaved cell, in our DFT code, 2 runs (60 atoms): 165 to 377 s each on 16 vCPUs (AMD EPYC, Intel Xeon)."]}